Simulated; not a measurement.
{"series": "Thermal ALD on Mo₅Si₃(110) with SiH4 and then H2", "what_changes": "the metal's precursor", "about": "These values are gathered from the members' own records, and the series may have further members that aren't given here. A pair of members is compared in the methods that have both. The methods disagree on it if two put it in opposite orders, each by more than any stated margin, and it's otherwise too close to tell if one is within that margin. Signs are counted likewise. A percentage is null where the mean size is within the margin. Agreement between methods doesn't show that they're right.", "quantities": [{"quantity": "the lowest temperature at which the precursor by itself goes on depositing its metal, or a carbide, nitride, oxide or phosphide of it, in K", "methods_and_checks": ["Our own mean-field simulations of thermal ALD on one face of the film, every 25 °C from 50 to 650 °C, with rate constants from plane-wave DFT: rev-vdW-DF2's structures and vibrations, and each functional's single points. Doses are 10 Pa of the precursor for 2 s and 100 Pa of each co-reactant for 10 s. optB88-vdW is close kin to rev-vdW-DF2, and RPBE has no dispersion, which can give a molecule a false barrier to landing. The model has only the film's own surface and buries free carbon only where a quantity says so, so it can miss the decomposition that ends a real window. It assumes that by-products never return, so that an uphill cycle can run, that a dose of Si or B limits itself, and that just one layer of a compound film can react in a cycle, and mixes freely. It also assumes that H and a co-reactant's own species don't crowd the precursor's, though in DFT's layers they do. Many windows rest on that, so a note gives rev-vdW-DF2's value with shared crowding where it differs. Each cycle has its own list of steps, whose choice can change a carbon-bearing precursor's growth hundreds of times, and decide whether there is any. A full layer can jam, since a step's products need their whole size in it, which can give a false lack of growth. Growth can be very sensitive to those sizes: making one residue 7% smaller cut one cycle's a hundredfold, and giving fragments that differ only in H their own sizes, in place of one, moved some onsets by over 200 K, in several functionals alike. Growth counts as the film's where it's near its composition, the precursor doesn't go on depositing with its residues, and no one foreign solid stays favoured, with over one atom a nm² of its foreign elements on the face, through all the doses (in unlimited growth, the precursor's) of the last cycle, or of most of the last ones where they swing. One usually is after some dose, so a real film may be impure. Growth doesn't count as self-limited where a longer dose of the precursor, or of a co-reactant with Al or Zn, was found to raise the deposit steeply, to several layers. All four functionals put every checked deposition from a halide, a carbonyl or RuO4 too far uphill, by about half of its enthalpy's mean size, so a lack of growth, or etching, may be false even where they agree. This model missed our pass mark against published processes (70% of each outcome right, and temperatures within 50 K, better than guessing their median and 75% in order). So did an earlier version, whose cases guided its changes. It ran at its own doses, on flat faces, and is fitted to no case, but wasn't built blind to any. Growth counted, self-limited or not, at any temperature that the paper tried, unless one foreign solid stayed favoured. The figures are rev-vdW-DF2's. Its new cases are too few for a pass. Of 6 processes that grew the metal, it grew it in 3, but all of those are just old cases with one more dose. In 6 that grew an oxide or a nitride, it grew no metal, but nothing else either. For 7 precursors, its temperatures of decomposition were a mean 219 K from the published ones (42% of the absolute temperature; +162 K with its sign), or 120 K (23%; +40 K) if their carbon can become graphite, against 85 K for guessing their median. Many of the published ones are only upper bounds, and one is disputed. On the old cases, which are no test of the changes, it grew the metal in 19 of the 24 that did (RPBE in 4, and rev-vdW-DF2 in 2 if every adsorbate crowds every other), and wrongly in 3 of the 11 that didn't. It was off by 78 K (16%; +58 K) in 18 lowest reported temperatures of growth, against 47 K for guessing, and by 267 K (50%; +255 K) in 8 of decomposition, or 126 K (24%; +37 K) with graphite, against 86 K. Temperatures outside 50 to 650 °C count as those ends, and without graphite 9 of the 15 precursors didn't decompose below 650 °C. Most of the processes that grew the metal burn the ligands of Ru, Rh or Ir, and none confirms the model's growth from a chloride, or of a silicide or an aluminide. The model also missed our pass mark on published processes for Co, Cu, Ni, Pt, W and four nitrides, with no silicide or aluminide among them. They were listed beforehand, but the model was then changed after runs on closely related cycles, and a few weren't calculated. In rev-vdW-DF2 it grew the metal in 13 of 15 that did (7 if every adsorbate crowds every other, and 4 in RPBE), though two of those were only a Cu precursor's own decomposition. The count stayed at 13 until more of nitrogen's steps were added, which made it 14, but that came after these results had been seen, so the gain is no test. It grew the metal in just 2 of 12 more that had been set aside as poorer tests. It grew a conducting nitride in 2 of 10 that did, and only from 450 °C. Of 28 that gave an oxide, another nitride or nothing, it wrongly grew the conductor in 11 (4 with that crowding), and nothing in 14. With O₂ or O₃ as the only co-reactant, all 12 processes of Co, Cu, Ni and W really gave oxides, but it gave the metal in 7. It was off by a mean 122 K (23% of the absolute temperature; +89 K with its sign) in 11 lowest reported temperatures of growth, most of all on the nitrides, against 79 K for guessing their median. In 11 temperatures of decomposition, many only bounds and none on Cu or Ni, it was off by 264 K (51%; +264 K), or 135 K (26%; +84 K) with graphite, against 66 K. Those figures count as 650 °C the 2 that didn't grow below that, and the 7 that didn't decompose (1 with graphite)."], "members": [{"member": "Mo((CH3)3CN)2(N(CH3)2)2", "note": "No temperature can be given in RPBE. Any metal from the precursor by itself grows at this compound face's rates, though it would soon cover the face, so such growth may be false. The precursor's carbon has no sink in the model's main runs, so any that stays shuts the face, and limits the growth by assumption. A lack of deposition by the precursor alone, or a window's upper end, is therefore no sign that it's stable. In the other limit, if its carbon can also become graphite with no barrier, which may be too easy, the precursor alone first goes on depositing at 475 °C in rev-vdW-DF2. Only bare C atoms and chains become graphite, so any other fragments can jam the face, and delay that by over 100 K. Near or below the simulated amounts of N*, DFT's layers rebuild the face or react, so their saturation is unsure, and a real face may go on reacting.", "rev-vdW-DF2": 748.0, "r²SCAN+rVV10": 848.0, "optB88-vdW": 798.0}, {"member": "Mo(C6H6)2", "note": "No temperature can be given in rev-vdW-DF2, r²SCAN+rVV10, optB88-vdW and RPBE. The precursor's carbon has no sink in the model's main runs, so any that stays shuts the face, and limits the growth by assumption. A lack of deposition by the precursor alone, or a window's upper end, is therefore no sign that it's stable. In the other limit, if its carbon can also become graphite with no barrier, which may be too easy, the precursor alone first goes on depositing at 500 °C in rev-vdW-DF2. Only bare C atoms and chains become graphite, so any other fragments can jam the face, and delay that by over 100 K."}, {"member": "Mo(CO)6", "note": "No temperature can be given in RPBE. Any metal from the precursor by itself grows at this compound face's rates, though it would soon cover the face, so such growth may be false. The precursor's carbon has no sink in the model's main runs, so any that stays shuts the face, and limits the growth by assumption. A lack of deposition by the precursor alone, or a window's upper end, is therefore no sign that it's stable. In the other limit, if its carbon can also become graphite with no barrier, which may be too easy, the precursor alone first goes on depositing at 450 °C in rev-vdW-DF2. Only bare C atoms and chains become graphite, so any other fragments can jam the face, and delay that by over 100 K.", "rev-vdW-DF2": 723.0, "r²SCAN+rVV10": 648.0}, {"member": "Mo(N(CH3)2)4", "note": "No temperature can be given in RPBE. Any metal from the precursor by itself grows at this compound face's rates, though it would soon cover the face, so such growth may be false. The precursor's carbon has no sink in the model's main runs, so any that stays shuts the face, and limits the growth by assumption. A lack of deposition by the precursor alone, or a window's upper end, is therefore no sign that it's stable. In the other limit, if its carbon can also become graphite with no barrier, which may be too easy, the precursor alone first goes on depositing at 200 °C in rev-vdW-DF2. Only bare C atoms and chains become graphite, so any other fragments can jam the face, and delay that by over 100 K.", "rev-vdW-DF2": 473.0, "r²SCAN+rVV10": 498.0, "optB88-vdW": 473.0}, {"member": "MoBr4", "note": "None up to 923 K in RPBE. Any metal from the precursor by itself grows at this compound face's rates, though it would soon cover the face, so such growth may be false. MoBr3 leaves as fast as its vapour pressure in the model allows at 400 °C in r²SCAN+rVV10. That rate is an upper bound, and the pressure can be several powers of ten off, so any etching, onset or end of growth there is unsure.", "rev-vdW-DF2": 823.0, "r²SCAN+rVV10": 873.0, "optB88-vdW": 798.0}, {"member": "MoCl4", "note": "None up to 923 K in rev-vdW-DF2, r²SCAN+rVV10, optB88-vdW and RPBE. MoCl3 leaves as fast as its vapour pressure in the model allows at 350 °C in r²SCAN+rVV10; 375 °C in optB88-vdW. That rate is an upper bound, and the pressure can be several powers of ten off, so any etching, onset or end of growth there is unsure."}, {"member": "MoCl5", "note": "None up to 923 K in rev-vdW-DF2, r²SCAN+rVV10, optB88-vdW and RPBE."}, {"member": "MoF5", "note": "None up to 923 K in rev-vdW-DF2, optB88-vdW and RPBE. Any metal from the precursor by itself grows at this compound face's rates, though it would soon cover the face, so such growth may be false. MoF4 leaves as fast as its vapour pressure in the model allows at 100 to 150 °C in rev-vdW-DF2; 200 to 275 °C in r²SCAN+rVV10; 150 to 225 °C in optB88-vdW. That rate is an upper bound, and the pressure can be several powers of ten off, so any etching, onset or end of growth there is unsure. Near or below the simulated amounts of F*, DFT's layers rebuild the face or react, so their saturation is unsure, and a real face may go on reacting.", "r²SCAN+rVV10": 523.0}, {"member": "MoF6", "note": "None up to 923 K in rev-vdW-DF2, r²SCAN+rVV10, optB88-vdW and RPBE. Near or below the simulated amounts of F*, DFT's layers rebuild the face or react, so their saturation is unsure, and a real face may go on reacting."}, {"member": "MoH2Cp2", "note": "No temperature can be given in rev-vdW-DF2, r²SCAN+rVV10, optB88-vdW and RPBE. The precursor's carbon has no sink in the model's main runs, so any that stays shuts the face, and limits the growth by assumption. A lack of deposition by the precursor alone, or a window's upper end, is therefore no sign that it's stable. In the other limit, if its carbon can also become graphite with no barrier, which may be too easy, the precursor alone first goes on depositing at 625 °C in rev-vdW-DF2. Only bare C atoms and chains become graphite, so any other fragments can jam the face, and delay that by over 100 K."}, {"member": "MoI4", "note": "Any metal from the precursor by itself grows at this compound face's rates, though it would soon cover the face, so such growth may be false. MoI3 leaves as fast as its vapour pressure in the model allows at 400 to 500 °C in rev-vdW-DF2; 425 to 550 °C in r²SCAN+rVV10; 425 to 500 °C in optB88-vdW. That rate is an upper bound, and the pressure can be several powers of ten off, so any etching, onset or end of growth there is unsure. In rev-vdW-DF2 MoI4's dose is over 10,000 times its vapour pressure at 50 to 75 °C, so it would probably just condense there. The model doesn't let it, so any growth there may be false.", "rev-vdW-DF2": 698.0, "r²SCAN+rVV10": 798.0, "optB88-vdW": 673.0, "RPBE": 623.0}, {"member": "MoO2Br2", "note": "None up to 923 K in rev-vdW-DF2, r²SCAN+rVV10, optB88-vdW and RPBE. MoOBr2 or SiO leaves as fast as its vapour pressure in the model allows at 550 to 575 °C in rev-vdW-DF2; 375 °C in r²SCAN+rVV10; 575 °C in optB88-vdW. That rate is an upper bound, and the pressure can be several powers of ten off, so any etching, onset or end of growth there is unsure. Near or below the simulated amounts of O*, DFT's layers rebuild the face or react, so their saturation is unsure, and a real face may go on reacting."}, {"member": "MoO2Cl2", "note": "None up to 923 K in rev-vdW-DF2, r²SCAN+rVV10, optB88-vdW and RPBE. MoOCl2 or SiO leaves as fast as its vapour pressure in the model allows at 550 to 575 °C in rev-vdW-DF2; 350 °C in r²SCAN+rVV10; 575 °C in optB88-vdW. That rate is an upper bound, and the pressure can be several powers of ten off, so any etching, onset or end of growth there is unsure. Near or below the simulated amounts of O*, DFT's layers rebuild the face or react, so their saturation is unsure, and a real face may go on reacting."}, {"member": "MoOCl4", "note": "None up to 923 K in rev-vdW-DF2, r²SCAN+rVV10, optB88-vdW and RPBE. Near or below the simulated amounts of O*, DFT's layers rebuild the face or react, so their saturation is unsure, and a real face may go on reacting."}]}, {"quantity": "the lowest temperature at which one dose of the precursor by itself leaves a C atom a nm² in broken ligands, in K", "methods_and_checks": ["Our own mean-field simulations of thermal ALD on one face of the film, every 25 °C from 50 to 650 °C, with rate constants from plane-wave DFT: rev-vdW-DF2's structures and vibrations, and each functional's single points. Doses are 10 Pa of the precursor for 2 s and 100 Pa of each co-reactant for 10 s. optB88-vdW is close kin to rev-vdW-DF2, and RPBE has no dispersion, which can give a molecule a false barrier to landing. The model has only the film's own surface and buries free carbon only where a quantity says so, so it can miss the decomposition that ends a real window. It assumes that by-products never return, so that an uphill cycle can run, that a dose of Si or B limits itself, and that just one layer of a compound film can react in a cycle, and mixes freely. It also assumes that H and a co-reactant's own species don't crowd the precursor's, though in DFT's layers they do. Many windows rest on that, so a note gives rev-vdW-DF2's value with shared crowding where it differs. Each cycle has its own list of steps, whose choice can change a carbon-bearing precursor's growth hundreds of times, and decide whether there is any. A full layer can jam, since a step's products need their whole size in it, which can give a false lack of growth. Growth can be very sensitive to those sizes: making one residue 7% smaller cut one cycle's a hundredfold, and giving fragments that differ only in H their own sizes, in place of one, moved some onsets by over 200 K, in several functionals alike. Growth counts as the film's where it's near its composition, the precursor doesn't go on depositing with its residues, and no one foreign solid stays favoured, with over one atom a nm² of its foreign elements on the face, through all the doses (in unlimited growth, the precursor's) of the last cycle, or of most of the last ones where they swing. One usually is after some dose, so a real film may be impure. Growth doesn't count as self-limited where a longer dose of the precursor, or of a co-reactant with Al or Zn, was found to raise the deposit steeply, to several layers. All four functionals put every checked deposition from a halide, a carbonyl or RuO4 too far uphill, by about half of its enthalpy's mean size, so a lack of growth, or etching, may be false even where they agree. This model missed our pass mark against published processes (70% of each outcome right, and temperatures within 50 K, better than guessing their median and 75% in order). So did an earlier version, whose cases guided its changes. It ran at its own doses, on flat faces, and is fitted to no case, but wasn't built blind to any. Growth counted, self-limited or not, at any temperature that the paper tried, unless one foreign solid stayed favoured. The figures are rev-vdW-DF2's. Its new cases are too few for a pass. Of 6 processes that grew the metal, it grew it in 3, but all of those are just old cases with one more dose. In 6 that grew an oxide or a nitride, it grew no metal, but nothing else either. For 7 precursors, its temperatures of decomposition were a mean 219 K from the published ones (42% of the absolute temperature; +162 K with its sign), or 120 K (23%; +40 K) if their carbon can become graphite, against 85 K for guessing their median. Many of the published ones are only upper bounds, and one is disputed. On the old cases, which are no test of the changes, it grew the metal in 19 of the 24 that did (RPBE in 4, and rev-vdW-DF2 in 2 if every adsorbate crowds every other), and wrongly in 3 of the 11 that didn't. It was off by 78 K (16%; +58 K) in 18 lowest reported temperatures of growth, against 47 K for guessing, and by 267 K (50%; +255 K) in 8 of decomposition, or 126 K (24%; +37 K) with graphite, against 86 K. Temperatures outside 50 to 650 °C count as those ends, and without graphite 9 of the 15 precursors didn't decompose below 650 °C. Most of the processes that grew the metal burn the ligands of Ru, Rh or Ir, and none confirms the model's growth from a chloride, or of a silicide or an aluminide. The model also missed our pass mark on published processes for Co, Cu, Ni, Pt, W and four nitrides, with no silicide or aluminide among them. They were listed beforehand, but the model was then changed after runs on closely related cycles, and a few weren't calculated. In rev-vdW-DF2 it grew the metal in 13 of 15 that did (7 if every adsorbate crowds every other, and 4 in RPBE), though two of those were only a Cu precursor's own decomposition. The count stayed at 13 until more of nitrogen's steps were added, which made it 14, but that came after these results had been seen, so the gain is no test. It grew the metal in just 2 of 12 more that had been set aside as poorer tests. It grew a conducting nitride in 2 of 10 that did, and only from 450 °C. Of 28 that gave an oxide, another nitride or nothing, it wrongly grew the conductor in 11 (4 with that crowding), and nothing in 14. With O₂ or O₃ as the only co-reactant, all 12 processes of Co, Cu, Ni and W really gave oxides, but it gave the metal in 7. It was off by a mean 122 K (23% of the absolute temperature; +89 K with its sign) in 11 lowest reported temperatures of growth, most of all on the nitrides, against 79 K for guessing their median. In 11 temperatures of decomposition, many only bounds and none on Cu or Ni, it was off by 264 K (51%; +264 K), or 135 K (26%; +84 K) with graphite, against 66 K. Those figures count as 650 °C the 2 that didn't grow below that, and the 7 that didn't decompose (1 with graphite)."], "members": [{"member": "Mo((CH3)3CN)2(N(CH3)2)2", "note": "None up to 923 K in RPBE. Perhaps lower in rev-vdW-DF2, r²SCAN+rVV10 and optB88-vdW. Any metal from the precursor by itself grows at this compound face's rates, though it would soon cover the face, so such growth may be false. The precursor's carbon has no sink in the model's main runs, so any that stays shuts the face, and limits the growth by assumption. A lack of deposition by the precursor alone, or a window's upper end, is therefore no sign that it's stable. In the other limit, if its carbon can also become graphite with no barrier, which may be too easy, the precursor alone first goes on depositing at 475 °C in rev-vdW-DF2. Only bare C atoms and chains become graphite, so any other fragments can jam the face, and delay that by over 100 K. Near or below the simulated amounts of N*, DFT's layers rebuild the face or react, so their saturation is unsure, and a real face may go on reacting.", "rev-vdW-DF2": 323.0, "r²SCAN+rVV10": 323.0, "optB88-vdW": 323.0}, {"member": "Mo(C6H6)2", "note": "None up to 923 K in RPBE. Perhaps lower in rev-vdW-DF2, r²SCAN+rVV10 and optB88-vdW. The precursor's carbon has no sink in the model's main runs, so any that stays shuts the face, and limits the growth by assumption. A lack of deposition by the precursor alone, or a window's upper end, is therefore no sign that it's stable. In the other limit, if its carbon can also become graphite with no barrier, which may be too easy, the precursor alone first goes on depositing at 500 °C in rev-vdW-DF2. Only bare C atoms and chains become graphite, so any other fragments can jam the face, and delay that by over 100 K.", "rev-vdW-DF2": 323.0, "r²SCAN+rVV10": 323.0, "optB88-vdW": 323.0}, {"member": "Mo(CO)6", "note": "None up to 923 K in rev-vdW-DF2, r²SCAN+rVV10, optB88-vdW and RPBE. Any metal from the precursor by itself grows at this compound face's rates, though it would soon cover the face, so such growth may be false. The precursor's carbon has no sink in the model's main runs, so any that stays shuts the face, and limits the growth by assumption. A lack of deposition by the precursor alone, or a window's upper end, is therefore no sign that it's stable. In the other limit, if its carbon can also become graphite with no barrier, which may be too easy, the precursor alone first goes on depositing at 450 °C in rev-vdW-DF2. Only bare C atoms and chains become graphite, so any other fragments can jam the face, and delay that by over 100 K."}, {"member": "Mo(N(CH3)2)4", "note": "None up to 923 K in RPBE. Perhaps lower in rev-vdW-DF2, r²SCAN+rVV10 and optB88-vdW. Any metal from the precursor by itself grows at this compound face's rates, though it would soon cover the face, so such growth may be false. The precursor's carbon has no sink in the model's main runs, so any that stays shuts the face, and limits the growth by assumption. A lack of deposition by the precursor alone, or a window's upper end, is therefore no sign that it's stable. In the other limit, if its carbon can also become graphite with no barrier, which may be too easy, the precursor alone first goes on depositing at 200 °C in rev-vdW-DF2. Only bare C atoms and chains become graphite, so any other fragments can jam the face, and delay that by over 100 K.", "rev-vdW-DF2": 323.0, "r²SCAN+rVV10": 323.0, "optB88-vdW": 323.0}, {"member": "MoH2Cp2", "note": "Perhaps lower in rev-vdW-DF2, r²SCAN+rVV10 and optB88-vdW. The precursor's carbon has no sink in the model's main runs, so any that stays shuts the face, and limits the growth by assumption. A lack of deposition by the precursor alone, or a window's upper end, is therefore no sign that it's stable. In the other limit, if its carbon can also become graphite with no barrier, which may be too easy, the precursor alone first goes on depositing at 625 °C in rev-vdW-DF2. Only bare C atoms and chains become graphite, so any other fragments can jam the face, and delay that by over 100 K.", "rev-vdW-DF2": 323.0, "r²SCAN+rVV10": 323.0, "optB88-vdW": 323.0, "RPBE": 773.0}], "agreement": {"margin": 25.0, "all methods but RPBE": {"on_each_member's_sign": {"agree": 4, "disagree": 0}, "on_each_pair's_order": {"agree": 0, "disagree": 0, "too_close_to_tell": 6}}, "all methods": {"on_each_member's_sign": {"agree": 4, "disagree": 0}, "on_each_pair's_order": {"agree": 0, "disagree": 0, "too_close_to_tell": 6}}, "r²SCAN+rVV10 against rev-vdW-DF2": {"on_each_member's_sign": {"agree": 4, "disagree": 0}, "on_each_pair's_order": {"agree": 0, "disagree": 0, "too_close_to_tell": 6}, "mean_difference": 0.0, "mean_absolute_difference_as_percent_of_the_mean_size": 0.0, "mean_absolute_difference_in_changes_between_members_as_percent_of_their_mean_size": null}, "optB88-vdW against rev-vdW-DF2": {"on_each_member's_sign": {"agree": 4, "disagree": 0}, "on_each_pair's_order": {"agree": 0, "disagree": 0, "too_close_to_tell": 6}, "mean_difference": 0.0, "mean_absolute_difference_as_percent_of_the_mean_size": 0.0, "mean_absolute_difference_in_changes_between_members_as_percent_of_their_mean_size": null}}}, {"quantity": "the lowest temperature at which the precursor by itself goes on depositing if its carbon can also become graphite with no barrier, in K", "methods_and_checks": ["Our own mean-field simulations of thermal ALD on one face of the film, every 25 °C from 50 to 650 °C, with rate constants from plane-wave DFT: rev-vdW-DF2's structures and vibrations, and each functional's single points. Doses are 10 Pa of the precursor for 2 s and 100 Pa of each co-reactant for 10 s. optB88-vdW is close kin to rev-vdW-DF2, and RPBE has no dispersion, which can give a molecule a false barrier to landing. The model has only the film's own surface and buries free carbon only where a quantity says so, so it can miss the decomposition that ends a real window. It assumes that by-products never return, so that an uphill cycle can run, that a dose of Si or B limits itself, and that just one layer of a compound film can react in a cycle, and mixes freely. It also assumes that H and a co-reactant's own species don't crowd the precursor's, though in DFT's layers they do. Many windows rest on that, so a note gives rev-vdW-DF2's value with shared crowding where it differs. Each cycle has its own list of steps, whose choice can change a carbon-bearing precursor's growth hundreds of times, and decide whether there is any. A full layer can jam, since a step's products need their whole size in it, which can give a false lack of growth. Growth can be very sensitive to those sizes: making one residue 7% smaller cut one cycle's a hundredfold, and giving fragments that differ only in H their own sizes, in place of one, moved some onsets by over 200 K, in several functionals alike. Growth counts as the film's where it's near its composition, the precursor doesn't go on depositing with its residues, and no one foreign solid stays favoured, with over one atom a nm² of its foreign elements on the face, through all the doses (in unlimited growth, the precursor's) of the last cycle, or of most of the last ones where they swing. One usually is after some dose, so a real film may be impure. Growth doesn't count as self-limited where a longer dose of the precursor, or of a co-reactant with Al or Zn, was found to raise the deposit steeply, to several layers. All four functionals put every checked deposition from a halide, a carbonyl or RuO4 too far uphill, by about half of its enthalpy's mean size, so a lack of growth, or etching, may be false even where they agree. This model missed our pass mark against published processes (70% of each outcome right, and temperatures within 50 K, better than guessing their median and 75% in order). So did an earlier version, whose cases guided its changes. It ran at its own doses, on flat faces, and is fitted to no case, but wasn't built blind to any. Growth counted, self-limited or not, at any temperature that the paper tried, unless one foreign solid stayed favoured. The figures are rev-vdW-DF2's. Its new cases are too few for a pass. Of 6 processes that grew the metal, it grew it in 3, but all of those are just old cases with one more dose. In 6 that grew an oxide or a nitride, it grew no metal, but nothing else either. For 7 precursors, its temperatures of decomposition were a mean 219 K from the published ones (42% of the absolute temperature; +162 K with its sign), or 120 K (23%; +40 K) if their carbon can become graphite, against 85 K for guessing their median. Many of the published ones are only upper bounds, and one is disputed. On the old cases, which are no test of the changes, it grew the metal in 19 of the 24 that did (RPBE in 4, and rev-vdW-DF2 in 2 if every adsorbate crowds every other), and wrongly in 3 of the 11 that didn't. It was off by 78 K (16%; +58 K) in 18 lowest reported temperatures of growth, against 47 K for guessing, and by 267 K (50%; +255 K) in 8 of decomposition, or 126 K (24%; +37 K) with graphite, against 86 K. Temperatures outside 50 to 650 °C count as those ends, and without graphite 9 of the 15 precursors didn't decompose below 650 °C. Most of the processes that grew the metal burn the ligands of Ru, Rh or Ir, and none confirms the model's growth from a chloride, or of a silicide or an aluminide. The model also missed our pass mark on published processes for Co, Cu, Ni, Pt, W and four nitrides, with no silicide or aluminide among them. They were listed beforehand, but the model was then changed after runs on closely related cycles, and a few weren't calculated. In rev-vdW-DF2 it grew the metal in 13 of 15 that did (7 if every adsorbate crowds every other, and 4 in RPBE), though two of those were only a Cu precursor's own decomposition. The count stayed at 13 until more of nitrogen's steps were added, which made it 14, but that came after these results had been seen, so the gain is no test. It grew the metal in just 2 of 12 more that had been set aside as poorer tests. It grew a conducting nitride in 2 of 10 that did, and only from 450 °C. Of 28 that gave an oxide, another nitride or nothing, it wrongly grew the conductor in 11 (4 with that crowding), and nothing in 14. With O₂ or O₃ as the only co-reactant, all 12 processes of Co, Cu, Ni and W really gave oxides, but it gave the metal in 7. It was off by a mean 122 K (23% of the absolute temperature; +89 K with its sign) in 11 lowest reported temperatures of growth, most of all on the nitrides, against 79 K for guessing their median. In 11 temperatures of decomposition, many only bounds and none on Cu or Ni, it was off by 264 K (51%; +264 K), or 135 K (26%; +84 K) with graphite, against 66 K. Those figures count as 650 °C the 2 that didn't grow below that, and the 7 that didn't decompose (1 with graphite)."], "members": [{"member": "Mo((CH3)3CN)2(N(CH3)2)2", "note": "No temperature can be given in RPBE. Any metal from the precursor by itself grows at this compound face's rates, though it would soon cover the face, so such growth may be false. The precursor's carbon has no sink in the model's main runs, so any that stays shuts the face, and limits the growth by assumption. A lack of deposition by the precursor alone, or a window's upper end, is therefore no sign that it's stable. In the other limit, if its carbon can also become graphite with no barrier, which may be too easy, the precursor alone first goes on depositing at 475 °C in rev-vdW-DF2. Only bare C atoms and chains become graphite, so any other fragments can jam the face, and delay that by over 100 K. Near or below the simulated amounts of N*, DFT's layers rebuild the face or react, so their saturation is unsure, and a real face may go on reacting.", "rev-vdW-DF2": 748.0, "r²SCAN+rVV10": 823.0, "optB88-vdW": 798.0}, {"member": "Mo(C6H6)2", "note": "No temperature can be given in RPBE. The precursor's carbon has no sink in the model's main runs, so any that stays shuts the face, and limits the growth by assumption. A lack of deposition by the precursor alone, or a window's upper end, is therefore no sign that it's stable. In the other limit, if its carbon can also become graphite with no barrier, which may be too easy, the precursor alone first goes on depositing at 500 °C in rev-vdW-DF2. Only bare C atoms and chains become graphite, so any other fragments can jam the face, and delay that by over 100 K.", "rev-vdW-DF2": 773.0, "r²SCAN+rVV10": 823.0, "optB88-vdW": 773.0}, {"member": "Mo(CO)6", "note": "No temperature can be given in RPBE. Any metal from the precursor by itself grows at this compound face's rates, though it would soon cover the face, so such growth may be false. The precursor's carbon has no sink in the model's main runs, so any that stays shuts the face, and limits the growth by assumption. A lack of deposition by the precursor alone, or a window's upper end, is therefore no sign that it's stable. In the other limit, if its carbon can also become graphite with no barrier, which may be too easy, the precursor alone first goes on depositing at 450 °C in rev-vdW-DF2. Only bare C atoms and chains become graphite, so any other fragments can jam the face, and delay that by over 100 K.", "rev-vdW-DF2": 723.0, "r²SCAN+rVV10": 648.0}, {"member": "Mo(N(CH3)2)4", "note": "No temperature can be given in RPBE. Any metal from the precursor by itself grows at this compound face's rates, though it would soon cover the face, so such growth may be false. The precursor's carbon has no sink in the model's main runs, so any that stays shuts the face, and limits the growth by assumption. A lack of deposition by the precursor alone, or a window's upper end, is therefore no sign that it's stable. In the other limit, if its carbon can also become graphite with no barrier, which may be too easy, the precursor alone first goes on depositing at 200 °C in rev-vdW-DF2. Only bare C atoms and chains become graphite, so any other fragments can jam the face, and delay that by over 100 K.", "rev-vdW-DF2": 473.0, "r²SCAN+rVV10": 498.0, "optB88-vdW": 473.0}, {"member": "MoH2Cp2", "note": "No temperature can be given in r²SCAN+rVV10 and RPBE. The precursor's carbon has no sink in the model's main runs, so any that stays shuts the face, and limits the growth by assumption. A lack of deposition by the precursor alone, or a window's upper end, is therefore no sign that it's stable. In the other limit, if its carbon can also become graphite with no barrier, which may be too easy, the precursor alone first goes on depositing at 625 °C in rev-vdW-DF2. Only bare C atoms and chains become graphite, so any other fragments can jam the face, and delay that by over 100 K.", "rev-vdW-DF2": 898.0, "optB88-vdW": 848.0}]}, {"quantity": "the width of the film's window of self-limited growth up to 400 °C, in K (25 for each temperature in it)", "methods_and_checks": ["Our own mean-field simulations of thermal ALD on one face of the film, every 25 °C from 50 to 650 °C, with rate constants from plane-wave DFT: rev-vdW-DF2's structures and vibrations, and each functional's single points. Doses are 10 Pa of the precursor for 2 s and 100 Pa of each co-reactant for 10 s. optB88-vdW is close kin to rev-vdW-DF2, and RPBE has no dispersion, which can give a molecule a false barrier to landing. The model has only the film's own surface and buries free carbon only where a quantity says so, so it can miss the decomposition that ends a real window. It assumes that by-products never return, so that an uphill cycle can run, that a dose of Si or B limits itself, and that just one layer of a compound film can react in a cycle, and mixes freely. It also assumes that H and a co-reactant's own species don't crowd the precursor's, though in DFT's layers they do. Many windows rest on that, so a note gives rev-vdW-DF2's value with shared crowding where it differs. Each cycle has its own list of steps, whose choice can change a carbon-bearing precursor's growth hundreds of times, and decide whether there is any. A full layer can jam, since a step's products need their whole size in it, which can give a false lack of growth. Growth can be very sensitive to those sizes: making one residue 7% smaller cut one cycle's a hundredfold, and giving fragments that differ only in H their own sizes, in place of one, moved some onsets by over 200 K, in several functionals alike. Growth counts as the film's where it's near its composition, the precursor doesn't go on depositing with its residues, and no one foreign solid stays favoured, with over one atom a nm² of its foreign elements on the face, through all the doses (in unlimited growth, the precursor's) of the last cycle, or of most of the last ones where they swing. One usually is after some dose, so a real film may be impure. Growth doesn't count as self-limited where a longer dose of the precursor, or of a co-reactant with Al or Zn, was found to raise the deposit steeply, to several layers. All four functionals put every checked deposition from a halide, a carbonyl or RuO4 too far uphill, by about half of its enthalpy's mean size, so a lack of growth, or etching, may be false even where they agree. This model missed our pass mark against published processes (70% of each outcome right, and temperatures within 50 K, better than guessing their median and 75% in order). So did an earlier version, whose cases guided its changes. It ran at its own doses, on flat faces, and is fitted to no case, but wasn't built blind to any. Growth counted, self-limited or not, at any temperature that the paper tried, unless one foreign solid stayed favoured. The figures are rev-vdW-DF2's. Its new cases are too few for a pass. Of 6 processes that grew the metal, it grew it in 3, but all of those are just old cases with one more dose. In 6 that grew an oxide or a nitride, it grew no metal, but nothing else either. For 7 precursors, its temperatures of decomposition were a mean 219 K from the published ones (42% of the absolute temperature; +162 K with its sign), or 120 K (23%; +40 K) if their carbon can become graphite, against 85 K for guessing their median. Many of the published ones are only upper bounds, and one is disputed. On the old cases, which are no test of the changes, it grew the metal in 19 of the 24 that did (RPBE in 4, and rev-vdW-DF2 in 2 if every adsorbate crowds every other), and wrongly in 3 of the 11 that didn't. It was off by 78 K (16%; +58 K) in 18 lowest reported temperatures of growth, against 47 K for guessing, and by 267 K (50%; +255 K) in 8 of decomposition, or 126 K (24%; +37 K) with graphite, against 86 K. Temperatures outside 50 to 650 °C count as those ends, and without graphite 9 of the 15 precursors didn't decompose below 650 °C. Most of the processes that grew the metal burn the ligands of Ru, Rh or Ir, and none confirms the model's growth from a chloride, or of a silicide or an aluminide. The model also missed our pass mark on published processes for Co, Cu, Ni, Pt, W and four nitrides, with no silicide or aluminide among them. They were listed beforehand, but the model was then changed after runs on closely related cycles, and a few weren't calculated. In rev-vdW-DF2 it grew the metal in 13 of 15 that did (7 if every adsorbate crowds every other, and 4 in RPBE), though two of those were only a Cu precursor's own decomposition. The count stayed at 13 until more of nitrogen's steps were added, which made it 14, but that came after these results had been seen, so the gain is no test. It grew the metal in just 2 of 12 more that had been set aside as poorer tests. It grew a conducting nitride in 2 of 10 that did, and only from 450 °C. Of 28 that gave an oxide, another nitride or nothing, it wrongly grew the conductor in 11 (4 with that crowding), and nothing in 14. With O₂ or O₃ as the only co-reactant, all 12 processes of Co, Cu, Ni and W really gave oxides, but it gave the metal in 7. It was off by a mean 122 K (23% of the absolute temperature; +89 K with its sign) in 11 lowest reported temperatures of growth, most of all on the nitrides, against 79 K for guessing their median. In 11 temperatures of decomposition, many only bounds and none on Cu or Ni, it was off by 264 K (51%; +264 K), or 135 K (26%; +84 K) with graphite, against 66 K. Those figures count as 650 °C the 2 that didn't grow below that, and the 7 that didn't decompose (1 with graphite)."], "members": [{"member": "Mo((CH3)3CN)2(N(CH3)2)2", "note": "Any metal from the precursor by itself grows at this compound face's rates, though it would soon cover the face, so such growth may be false. The precursor's carbon has no sink in the model's main runs, so any that stays shuts the face, and limits the growth by assumption. A lack of deposition by the precursor alone, or a window's upper end, is therefore no sign that it's stable. In the other limit, if its carbon can also become graphite with no barrier, which may be too easy, the precursor alone first goes on depositing at 475 °C in rev-vdW-DF2. Only bare C atoms and chains become graphite, so any other fragments can jam the face, and delay that by over 100 K. Near or below the simulated amounts of N*, DFT's layers rebuild the face or react, so their saturation is unsure, and a real face may go on reacting.", "rev-vdW-DF2": 0.0, "r²SCAN+rVV10": 0.0, "optB88-vdW": 0.0, "RPBE": 0.0}, {"member": "Mo(C6H6)2", "note": "The precursor's carbon has no sink in the model's main runs, so any that stays shuts the face, and limits the growth by assumption. A lack of deposition by the precursor alone, or a window's upper end, is therefore no sign that it's stable. In the other limit, if its carbon can also become graphite with no barrier, which may be too easy, the precursor alone first goes on depositing at 500 °C in rev-vdW-DF2. Only bare C atoms and chains become graphite, so any other fragments can jam the face, and delay that by over 100 K. ", "rev-vdW-DF2": 0.0, "r²SCAN+rVV10": 0.0, "optB88-vdW": 0.0, "RPBE": 0.0}, {"member": "Mo(CO)6", "note": "Any metal from the precursor by itself grows at this compound face's rates, though it would soon cover the face, so such growth may be false. The precursor's carbon has no sink in the model's main runs, so any that stays shuts the face, and limits the growth by assumption. A lack of deposition by the precursor alone, or a window's upper end, is therefore no sign that it's stable. In the other limit, if its carbon can also become graphite with no barrier, which may be too easy, the precursor alone first goes on depositing at 450 °C in rev-vdW-DF2. Only bare C atoms and chains become graphite, so any other fragments can jam the face, and delay that by over 100 K.", "rev-vdW-DF2": 0.0, "r²SCAN+rVV10": 0.0, "optB88-vdW": 0.0, "RPBE": 0.0}, {"member": "Mo(N(CH3)2)4", "note": "Any metal from the precursor by itself grows at this compound face's rates, though it would soon cover the face, so such growth may be false. The precursor's carbon has no sink in the model's main runs, so any that stays shuts the face, and limits the growth by assumption. A lack of deposition by the precursor alone, or a window's upper end, is therefore no sign that it's stable. In the other limit, if its carbon can also become graphite with no barrier, which may be too easy, the precursor alone first goes on depositing at 200 °C in rev-vdW-DF2. Only bare C atoms and chains become graphite, so any other fragments can jam the face, and delay that by over 100 K. In rev-vdW-DF2 at 350 °C a dose converts or removes nearly all of the main solid in the one layer within reach, so with a deeper reach it might go on.", "rev-vdW-DF2": 0.0, "r²SCAN+rVV10": 0.0, "optB88-vdW": 0.0, "RPBE": 0.0}, {"member": "MoBr4", "note": "Any metal from the precursor by itself grows at this compound face's rates, though it would soon cover the face, so such growth may be false. MoBr3 leaves as fast as its vapour pressure in the model allows at 350 to 425 °C in rev-vdW-DF2; 400 to 500 °C in r²SCAN+rVV10; 375 to 475 °C in optB88-vdW. That rate is an upper bound, and the pressure can be several powers of ten off, so any etching, onset or end of growth there is unsure.", "rev-vdW-DF2": 0.0, "r²SCAN+rVV10": 0.0, "optB88-vdW": 0.0, "RPBE": 0.0}, {"member": "MoCl4", "note": "MoCl3 leaves as fast as its vapour pressure in the model allows at 350 to 400 °C in rev-vdW-DF2; 350 to 425 °C in r²SCAN+rVV10; 375 to 425 °C in optB88-vdW. That rate is an upper bound, and the pressure can be several powers of ten off, so any etching, onset or end of growth there is unsure. At 300 °C in rev-vdW-DF2 the cycles don't settle, but swing, and their mean is given. Such swings need the model's uniform layer, and may not be real.", "rev-vdW-DF2": 0.0, "r²SCAN+rVV10": 0.0, "optB88-vdW": 0.0, "RPBE": 0.0}, {"member": "MoCl5", "note": "MoCl4 leaves as fast as its vapour pressure in the model allows at 50 to 75 °C in optB88-vdW. That rate is an upper bound, and the pressure can be several powers of ten off, so any etching, onset or end of growth there is unsure. In rev-vdW-DF2 at 200 to 400 °C a dose converts or removes nearly all of the main solid in the one layer within reach, so with a deeper reach it might go on.", "rev-vdW-DF2": 0.0, "r²SCAN+rVV10": 0.0, "optB88-vdW": 0.0, "RPBE": 0.0}, {"member": "MoF5", "note": "Any metal from the precursor by itself grows at this compound face's rates, though it would soon cover the face, so such growth may be false. MoF4 leaves as fast as its vapour pressure in the model allows at 100 to 150 °C in rev-vdW-DF2; 200 to 275 °C in r²SCAN+rVV10; 150 to 225 °C in optB88-vdW. That rate is an upper bound, and the pressure can be several powers of ten off, so any etching, onset or end of growth there is unsure. Growth counts as self-limited at 300 to 650 °C in r²SCAN+rVV10, though it's unlimited at a lower temperature. Only thresholds tell the two apart, so it may still rise in step with the dose. At 250 °C in rev-vdW-DF2 the cycles don't settle, but swing, and their mean is given. Such swings need the model's uniform layer, and may not be real. In rev-vdW-DF2 at 250 to 400 °C a dose converts or removes nearly all of the main solid in the one layer within reach, so with a deeper reach it might go on. Near or below the simulated amounts of F*, DFT's layers rebuild the face or react, so their saturation is unsure, and a real face may go on reacting.", "rev-vdW-DF2": 0.0, "r²SCAN+rVV10": 0.0, "optB88-vdW": 0.0, "RPBE": 0.0}, {"member": "MoF6", "note": "MoF5 leaves as fast as its vapour pressure in the model allows at 50 to 75 °C in r²SCAN+rVV10. That rate is an upper bound, and the pressure can be several powers of ten off, so any etching, onset or end of growth there is unsure. In rev-vdW-DF2 at 300 to 400 °C a dose converts or removes nearly all of the main solid in the one layer within reach, so with a deeper reach it might go on. Near or below the simulated amounts of F*, DFT's layers rebuild the face or react, so their saturation is unsure, and a real face may go on reacting.", "rev-vdW-DF2": 0.0, "r²SCAN+rVV10": 0.0, "optB88-vdW": 0.0, "RPBE": 0.0}, {"member": "MoH2Cp2", "note": "The precursor's carbon has no sink in the model's main runs, so any that stays shuts the face, and limits the growth by assumption. A lack of deposition by the precursor alone, or a window's upper end, is therefore no sign that it's stable. In the other limit, if its carbon can also become graphite with no barrier, which may be too easy, the precursor alone first goes on depositing at 625 °C in rev-vdW-DF2. Only bare C atoms and chains become graphite, so any other fragments can jam the face, and delay that by over 100 K.", "rev-vdW-DF2": 0.0, "r²SCAN+rVV10": 0.0, "optB88-vdW": 0.0, "RPBE": 0.0}, {"member": "MoI4", "note": "Any metal from the precursor by itself grows at this compound face's rates, though it would soon cover the face, so such growth may be false. MoI3 leaves as fast as its vapour pressure in the model allows at 400 to 500 °C in rev-vdW-DF2; 425 to 550 °C in r²SCAN+rVV10; 425 to 525 °C in optB88-vdW. That rate is an upper bound, and the pressure can be several powers of ten off, so any etching, onset or end of growth there is unsure. In rev-vdW-DF2 MoI4's dose is over 10,000 times its vapour pressure at 50 to 75 °C, so it would probably just condense there. The model doesn't let it, so any growth there may be false. Growth counts as self-limited at 450 °C in rev-vdW-DF2; 500 to 550 °C in r²SCAN+rVV10, though it's unlimited at a lower temperature. Only thresholds tell the two apart, so it may still rise in step with the dose.", "rev-vdW-DF2": 0.0, "r²SCAN+rVV10": 0.0, "optB88-vdW": 0.0, "RPBE": 0.0}, {"member": "MoO2Br2", "note": "MoOBr2 or SiO leaves as fast as its vapour pressure in the model allows at 550 to 650 °C in rev-vdW-DF2; 375 °C in r²SCAN+rVV10; 550 to 650 °C in optB88-vdW; 425 to 550 °C in RPBE. That rate is an upper bound, and the pressure can be several powers of ten off, so any etching, onset or end of growth there is unsure. Near or below the simulated amounts of O*, DFT's layers rebuild the face or react, so their saturation is unsure, and a real face may go on reacting.", "rev-vdW-DF2": 0.0, "r²SCAN+rVV10": 0.0, "optB88-vdW": 0.0, "RPBE": 0.0}, {"member": "MoO2Cl2", "note": "MoOCl2 or SiO leaves as fast as its vapour pressure in the model allows at 550 to 650 °C in rev-vdW-DF2; 350 °C in r²SCAN+rVV10; 550 to 650 °C in optB88-vdW; 425 to 550 °C in RPBE. That rate is an upper bound, and the pressure can be several powers of ten off, so any etching, onset or end of growth there is unsure. Near or below the simulated amounts of O*, DFT's layers rebuild the face or react, so their saturation is unsure, and a real face may go on reacting.", "rev-vdW-DF2": 0.0, "r²SCAN+rVV10": 0.0, "optB88-vdW": 0.0, "RPBE": 0.0}, {"member": "MoOCl4", "note": "SiO leaves as fast as its vapour pressure in the model allows at 550 to 650 °C in rev-vdW-DF2; 550 to 650 °C in optB88-vdW; 425 to 475 °C in RPBE. That rate is an upper bound, and the pressure can be several powers of ten off, so any etching, onset or end of growth there is unsure. At 325 °C in RPBE the cycles don't settle, but swing, and their mean is given. Such swings need the model's uniform layer, and may not be real. Up to 400 °C the film is etched as MoOCl3 in only some functionals (225 to 400 °C in RPBE), so that may be their error. Near or below the simulated amounts of O*, DFT's layers rebuild the face or react, so their saturation is unsure, and a real face may go on reacting.", "rev-vdW-DF2": 0.0, "r²SCAN+rVV10": 0.0, "optB88-vdW": 0.0, "RPBE": 0.0}], "agreement": {"margin": 25.0, "all methods but RPBE": {"on_each_member's_sign": {"agree": 0, "disagree": 0, "too_close_to_tell": 14}, "on_each_pair's_order": {"agree": 0, "disagree": 0, "too_close_to_tell": 91}}, "all methods": {"on_each_member's_sign": {"agree": 0, "disagree": 0, "too_close_to_tell": 14}, "on_each_pair's_order": {"agree": 0, "disagree": 0, "too_close_to_tell": 91}}, "r²SCAN+rVV10 against rev-vdW-DF2": {"on_each_member's_sign": {"agree": 0, "disagree": 0, "too_close_to_tell": 14}, "on_each_pair's_order": {"agree": 0, "disagree": 0, "too_close_to_tell": 91}, "mean_difference": 0.0, "mean_absolute_difference_as_percent_of_the_mean_size": null, "mean_absolute_difference_in_changes_between_members_as_percent_of_their_mean_size": null}, "optB88-vdW against rev-vdW-DF2": {"on_each_member's_sign": {"agree": 0, "disagree": 0, "too_close_to_tell": 14}, "on_each_pair's_order": {"agree": 0, "disagree": 0, "too_close_to_tell": 91}, "mean_difference": 0.0, "mean_absolute_difference_as_percent_of_the_mean_size": null, "mean_absolute_difference_in_changes_between_members_as_percent_of_their_mean_size": null}, "RPBE against rev-vdW-DF2": {"on_each_member's_sign": {"agree": 0, "disagree": 0, "too_close_to_tell": 14}, "on_each_pair's_order": {"agree": 0, "disagree": 0, "too_close_to_tell": 91}, "mean_difference": 0.0, "mean_absolute_difference_as_percent_of_the_mean_size": null, "mean_absolute_difference_in_changes_between_members_as_percent_of_their_mean_size": null}}}]}